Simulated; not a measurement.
{"property": "local vibrational modes of a defect", "host": "cubic BN", "formula": "BN", "defect": "C on a site of B paired with Mg on a site of B", "symbol": "C_B–Mg_B", "charge": "0", "space_group_of_the_host": "F-43m", "series": ["Local modes of C on a site of B paired with another defect, in cubic BN", "Local modes of C_B–Mg_B in cubic BN, by charge", "Local modes of C_B–Mg_B(0) across hosts"], "method": "Every value is calculated by DFT, and not measured, in the plane-wave PAW program VASP 6.6.1, and is in the meta-GGA r²SCAN unless it's under another method's name. The cell has 96 sites, on the lattice of r²SCAN in our DFT code, with one mean-value k-point, a cutoff of 500 eV and the PAW files B_GW, C_GW_new, Mg and N_GW_new. Each run began with a rough one in PBEsol. The form and spin that it starts from were the lowest at this charge in HSE06, in a search of many sites, shapes and spins in our DFT code, on an earlier build, in which this charge is stable for some Fermi levels. That leaves out states whose carrier spreads into the host's bands. Such a search misses a lower form in about 4% of cases. r²SCAN relaxed that start, and moved the light atom (C#1) by ±0.02 Å along three axes. The other force constants began as the perfect supercell's in r²SCAN, with guessed springs for new bonds. Those that a local mode needs were then calculated, by further moves along it, until at least 95% of it lay along calculated moves. That analysis is by our own code. To compare methods, the screened hybrid HSE06 and the GGAs PBEsol and RPBE were each set to relax the defect in that cell, and to move one light atom there along its stiffest axis. All keep that one lattice. Each method's own would change its values. There is no dispersion term, spin–orbit coupling, temperature or zero-point expansion of the lattice.", "lab_check": "For modes of heavier atoms, r²SCAN passed a check against 45 measured lines in semiconductors, with none in an oxide. It found no mode for one. Its harmonic values of the rest were 2.0% off on average and 9% at worst, and its changes between defects in one host were 8% off, with the right sign in 269 of the 270 that were over 3%. HSE06 was about 2% off, and PBEsol and RPBE 3 to 4% too low. Over both H and heavier atoms, 45 isotope shifts were 4.6% off. Most of the measured lines were read in abstracts, reviews and tables, and no mode in a gap of the host's bands was among them.", "known_error": "In 95 defects in oxides, nitrides and other crystals with wide gaps, a cell of about twice this size changed local modes by 0.5% on average and 2.6% at most, but for one that relaxed otherwise. A 2×2×2 k-mesh changed those of about 120 defects by 0.2% on average and 3% at most. Harder PAW files at 950 eV changed 115 defects' modes by 0.5% on average and 7% at most. Moving every atom changed three defects' by at most 0.2%. A mode near a band's edge can count as local in one cell and not in another, and one can be missed if it's weakly localised, above all in a gap, or if it lies mostly on a displaced neighbour. Under 1,000 cm⁻¹ HSE06's values, which come from its forces, are now and then rough. ", "definitions": "A local mode here lies outside the perfect crystal's phonon bands (over 1% above their top, or in a gap and 2.5% clear of them), and has at least 30% of its kinetic energy on the light atoms and their neighbours. The defect's other atoms may have modes of their own, which are given apart, and only where they were calculated and lie over 2% above the bands. The point group is that of the atoms within about 3 Å of the defect, to 0.05 Å. Modes that it makes degenerate are given as one, at their mean, since the cell's shape and its k-points can split them, and can lower the point group too. Wavenumbers are harmonic unless they're called anharmonic, and are for each element's commonest isotope. Whether a mode shows in infrared absorption or Raman scattering isn't calculated. A light atom's force constants and own wavenumbers are with every other atom held, along its three principal axes, and aren't lines of a spectrum. Its quartiles are those of the wavenumbers among which its kinetic energy along that axis is shared once all atoms move. Inside the host's bands these are rough, since they rest mostly on the perfect crystal's force constants, and are no sharp lines. A small v is a vacancy.", "structure_in_r²SCAN": {"shape": "One C lies on a 4-fold site of B, with 4 N at 1.43 to 1.53 Å. One Mg lies on a 4-fold site of B, with 4 N at 1.81 to 1.83 Å. Those two atoms are 2.62 Å apart.", "point_group": "Cs", "atoms_Å": {"C#1": "0.000 0.000 0.000", "N#2": "0.760 0.951 0.752", "N#3": "-0.885 0.823 -0.880", "N#4": "-0.839 -0.899 0.897", "N#5": "0.901 -0.910 -0.846", "Mg#6": "1.846 -0.033 1.856"}, "largest_force_left_eV/Å": 0.003}, "electrons_in_r²SCAN": {"net_spin_μB": 0, "least_gap_within_one_spin_at_the_k_point_eV": 5.38, "energies_of_other_net_spins_above_it_unrelaxed_eV": {"2 μB": 5.43}}, "top_of_the_host's_phonon_bands_in_r²SCAN": "1312 cm⁻¹, from the force constants of a perfect cell of 216 sites. Those lack the long-range field of the longest longitudinal optical waves, which may lie higher, or in a gap. Without that field a gap among the optical bands can also close, and a mode in it then isn't listed.", "local_modes": "In r²SCAN none was found about C#1, whose motion is shared among the host's own modes, or only weakly localised.", "light_atoms_in_r²SCAN": [{"atom": "C#1", "neighbours_Å": {"N#2": 1.431, "N#3": 1.495, "N#4": 1.522, "N#5": 1.535}, "principal_axes": [{"axis": "-0.63 -0.54 -0.56", "force_constant_eV/Å²": 46.2, "own_wavenumber_cm⁻¹": 1024, "quartiles_cm⁻¹": [720, 1100, 1180]}, {"axis": "-0.35 -0.44 0.83", "force_constant_eV/Å²": 37.9, "own_wavenumber_cm⁻¹": 927, "quartiles_cm⁻¹": [730, 920, 1100]}, {"axis": "-0.69 0.72 0.09", "force_constant_eV/Å²": 36.6, "own_wavenumber_cm⁻¹": 911, "quartiles_cm⁻¹": [690, 910, 1060]}]}], "own_wavenumber_of_C#1_along_its_stiffest_axis": {"by_method_cm⁻¹": {"r²SCAN": 1024, "HSE06": 1049, "PBEsol": 1015, "RPBE": 1014}, "methods'_range_as_%_of_their_mean": 3.5}, "bonds_by_method_Å": {"C#1–N#2": {"r²SCAN": 1.431, "HSE06": 1.432, "PBEsol": 1.431, "RPBE": 1.433}}, "host_crystal": {"primitive_cell_Å": ["1.8049 -1.8049 0.0000", "-1.8049 0.0000 -1.8049", "1.8049 1.8049 0.0000"], "supercell_matrices": {"96 sites": [[2, -2, 0], [4, 3, 3], [-2, 1, 3]]}}, "run_times": ["r²SCAN relaxation, force constants and local modes, in VASP, in the small cell (96 atoms): 626 s on 16 vCPUs (AMD EPYC).", "HSE06 relaxation and displacements, in VASP, in the small cell (96 atoms): 820 s on 16 vCPUs (AMD EPYC).", "PBEsol relaxation and displacements, in VASP, in the small cell (96 atoms): 81 s on 16 vCPUs (Intel Xeon).", "RPBE relaxation and displacements, in VASP, in the small cell (96 atoms): 160 s on 16 vCPUs (Intel Xeon).", "r²SCAN single point at another spin, in VASP, in the small cell (96 atoms): 133 s on 16 vCPUs (AMD EPYC)."]}